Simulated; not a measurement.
{"series": "Reactions of MoI4 in the gas: oxidative addition", "what_changes": "the other molecule", "about": "These values are gathered from the members' own records, and the series may have further members that aren't given here. A pair of members is compared in the methods that have both. The methods disagree on it if two put it in opposite orders, each by more than any stated margin, and it's otherwise too close to tell if one is within that margin. Signs are counted likewise. A percentage is null where the mean size is within the margin. Agreement between methods doesn't show that they're right.", "quantities": [{"quantity": "the reaction's enthalpy at 298 K, in kJ/mol", "methods_and_checks": ["Single points in def2-TZVPD in PySCF, on ωB97X-D3(BJ) structures (or in a few cases ωB97X-V's) that the learned potential OrbMol-v2 proposed, with harmonic thermal terms. Each is one reaction of free molecules in the gas, which was listed by rule, and the pair may react faster in another way. Against measurements on small molecules, ωB97M-V missed three of our five marks. Its reaction enthalpies are off by 7 kJ/mol on average (8%) in 27 cases with no transition metal, which passed, and by 20 (24%) in 14 with one, which missed. Its 16 rates of abstraction are off threefold on average, which passed. Its 12 other rates are off twentyfold, and their changes between like cases by 106%, which missed. The worst are its only two of transition metals: Ti(NMe2)4 with NH3 is ten million times too slow, for no known reason, and Fe(CO)4 with H2, which changes spin, 20,000 times too fast. Its 20 activation energies are off by 7 kJ/mol (42%), which missed. In that order CCSD(T), which lacks that Ti case, is off by 6%, 16%, elevenfold, eightfold and 21%. Four more cases have no calculated rate. Nearly all the rates are of silanes and germanes, and none is of Mo, W, Ru, Rh or Ir, nor of an exchange between centres, a silylation, an addition to an oxo or a transfer of O."], "members": [{"member": "MoI4 + CH3OH → MoH(CH3O)I4 (MoI4 as a triplet)", "note": "Its own record has doubts.", "ωB97M-V": 87.9, "PW6B95-D3(BJ)": 74.2, "PBE0-D3(BJ)": 73.5, "r²SCAN-D4": 56.6}, {"member": "MoI4 + CH4 → MoH(CH3)I4 (MoI4 as a triplet)", "note": "Its own record has doubts.", "ωB97M-V": 213.4, "PW6B95-D3(BJ)": 195.6, "PBE0-D3(BJ)": 191.1, "r²SCAN-D4": 186.9}, {"member": "MoI4 + H2 → MoH2I4 (MoI4 as a triplet)", "note": "Its own record has doubts.", "ωB97M-V": 118.9, "PW6B95-D3(BJ)": 108.5, "PBE0-D3(BJ)": 100.0, "r²SCAN-D4": 100.5}, {"member": "MoI4 + H2O → MoH(OH)I4 (MoI4 as a triplet)", "ωB97M-V": 122.7, "PW6B95-D3(BJ)": 102.0, "PBE0-D3(BJ)": 101.3, "r²SCAN-D4": 77.8}, {"member": "MoI4 + HCl → MoHClI4 (MoI4 as a triplet)", "note": "Its own record has doubts.", "ωB97M-V": 123.5, "PW6B95-D3(BJ)": 90.9, "PBE0-D3(BJ)": 92.3, "r²SCAN-D4": 79.3}, {"member": "MoI4 + HI → MoHI5 (MoI4 as a triplet)", "ωB97M-V": 120.3, "PW6B95-D3(BJ)": 77.8, "PBE0-D3(BJ)": 80.9, "r²SCAN-D4": 79.2}, {"member": "MoI4 + N2H4 → Mo(NH2)2I4 (MoI4 as a triplet)", "note": "Its own record has doubts.", "ωB97M-V": -25.2, "PW6B95-D3(BJ)": -51.0, "PBE0-D3(BJ)": -45.6, "r²SCAN-D4": -76.5}, {"member": "MoI4 + NH3 → MoH(NH2)I4 (MoI4 as a triplet)", "note": "Its own record has doubts.", "ωB97M-V": 110.0, "PW6B95-D3(BJ)": 91.4, "PBE0-D3(BJ)": 87.3, "r²SCAN-D4": 74.1}, {"member": "MoI4 + Si2H6 → Mo(SiH3)2I4 (MoI4 as a triplet)", "note": "Its own record has doubts.", "ωB97M-V": 116.5, "PW6B95-D3(BJ)": 80.6, "PBE0-D3(BJ)": 98.4, "r²SCAN-D4": 123.0}, {"member": "MoI4 + SiH4 → MoH(SiH3)I4 (MoI4 as a triplet)", "note": "Its own record has doubts.", "ωB97M-V": 157.3, "PW6B95-D3(BJ)": 129.6, "PBE0-D3(BJ)": 130.7, "r²SCAN-D4": 139.8}], "agreement": {"margin": 4.0, "all methods": {"on_each_member's_sign": {"agree": 10, "disagree": 0}, "on_each_pair's_order": {"agree": 30, "disagree": 6, "too_close_to_tell": 9}}, "PW6B95-D3(BJ) against ωB97M-V": {"on_each_member's_sign": {"agree": 10, "disagree": 0}, "on_each_pair's_order": {"agree": 33, "disagree": 3, "too_close_to_tell": 9}, "mean_difference": -24.6, "mean_absolute_difference_as_percent_of_the_mean_size": 20.5, "mean_absolute_difference_in_changes_between_members_as_percent_of_their_mean_size": 20.2}, "PBE0-D3(BJ) against ωB97M-V": {"on_each_member's_sign": {"agree": 10, "disagree": 0}, "on_each_pair's_order": {"agree": 34, "disagree": 3, "too_close_to_tell": 8}, "mean_difference": -23.5, "mean_absolute_difference_as_percent_of_the_mean_size": 19.7, "mean_absolute_difference_in_changes_between_members_as_percent_of_their_mean_size": 13.3}, "r²SCAN-D4 against ωB97M-V": {"on_each_member's_sign": {"agree": 10, "disagree": 0}, "on_each_pair's_order": {"agree": 34, "disagree": 3, "too_close_to_tell": 8}, "mean_difference": -30.5, "mean_absolute_difference_as_percent_of_the_mean_size": 26.6, "mean_absolute_difference_in_changes_between_members_as_percent_of_their_mean_size": 32.7}}}]}